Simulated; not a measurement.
{"reaction": "Ni(dmap)2 + HCOOH → Ni(HCOO)(dmap) + Hdmap", "what": "Protolysis in the gas: the HCOO of HCOOH takes the place of dmap on Ni, and that leaves with its H.", "abbreviations": {"Hdmap": "1-dimethylamino-2-propanol, C5H13NO", "dmap": "1-dimethylamino-2-propoxide, C5H12NO", "HCOO": "formate"}, "about": "One reaction of two uncharged molecules in the gas. The first is a precursor for atomic layer or chemical vapour deposition, a fragment of one or the product of its earlier exchanges, and the other a co-reactant, etchant, by-product or radical that it may meet. Such reactions run where doses overlap, and are only analogues of those on a surface. The reaction was listed by rule, so the same pair may react faster in another way, and its molecules may never have been made. Each is taken as a monomer, though some, such as BH3 and many of Al's, dimerise. Formulas show which atoms are joined, and no multiple bonds.", "method": {"program": "PySCF 2.15.1, in Gaussian basis sets with density fitting. Elements beyond Kr have scalar-relativistic core potentials, and lighter ones no relativity.", "search": "The learned potential OrbMol-v2 searched each molecule's shapes, conformers and spins. It sought the path from random guesses with the bonds half made, and by drawing the free molecules together, and followed each saddle down on both sides. Isomers of one complex are taken to interconvert freely.", "structures": "The lowest few forms of each molecule and the lowest path's saddles were relaxed in ωB97X-D3(BJ), in def2-TZVP with def2-SVP on C and H. So were that path's intermediates, and the reactants' complex and the deepest one where the potential binds them by over 34 kJ/mol, in one whole spin. That functional also gave the harmonic vibrations (by finite differences), the dipoles, the Mayer bond orders and the Hirshfeld charges, whose free atoms are spherical, spin-restricted Hartree–Fock ones. A structure that is marked as repeated is ωB97X-V's instead, as are its vibrations.", "energies": "Single points on those structures in def2-TZVPD, with no counterpoise correction. ωB97M-V is the main method, and each molecule has the spin that is lowest in it. Open shells are unrestricted, and so is a singlet saddle, pair's complex or molecule with a partly filled d shell, where ωB97X-D3(BJ) finds that lower. Those states were tested for stability only in that functional, from which the others start. The d⁰ molecules of Cr, Ru and Os were tested too, unless a doubt says otherwise, but are taken as open shells only where all four functionals prefer that by 8 kJ/mol or more, since exact exchange favours it. Other singlet molecules are restricted and untested. r²SCAN has no exact exchange, and usually puts barriers too low. Spin–orbit coupling is left out, but for the levels of free O, OH and halogen atoms, which are from separate first-order PBE0 runs in our DFT code.", "thermal_terms": "Ideal gases at 1 bar, of rigid rotors with unscaled harmonic vibrations, each in one conformer. The entropy of modes under about 100 cm⁻¹ is damped by Grimme's formula. All the methods share these terms.", "rates": "Transition-state theory from the free reactants over each saddle, with Eckart's tunnelling. That is in series with their meeting, as hard spheres 5 Å across, and with the products' parting, by detailed balance with such a meeting (or for a single product, with its falling apart at kT/h). They're forward rates, in the limit of high pressure, with any complex in a steady state. An error of 10 kJ/mol changes one eightfold at 300 °C. The shared entropies' error can be tenfold too, and isn't in the spread."}, "known_errors": ["Against measurements on small molecules, ωB97M-V missed three of our five marks. Its reaction enthalpies are off by 7 kJ/mol on average (8%) in 27 cases with no transition metal, which passed, and by 20 (24%) in 14 with one, which missed. Its 16 rates of abstraction are off threefold on average, which passed. Its 12 other rates are off twentyfold, and their changes between like cases by 106%, which missed. The worst are its only two of transition metals: Ti(NMe2)4 with NH3 is ten million times too slow, for no known reason, and Fe(CO)4 with H2, which changes spin, 20,000 times too fast. Its 20 activation energies are off by 7 kJ/mol (42%), which missed. In that order CCSD(T), which lacks that Ti case, is off by 6%, 16%, elevenfold, eightfold and 21%. Four more cases have no calculated rate. Nearly all the rates are of silanes and germanes, and none is of Mo, W, Ru, Rh or Ir, nor of an exchange between centres, a silylation, an addition to an oxo or a transfer of O.", "In 47 random cases with a rate, most of them small, a separate search from other random starts gave one over ten times higher in 1 (2%), by 300,000 times, and over ten times lower in 2.", "DFT refines only the potential's lowest saddle for a stage, unless that fails. "], "molecules": {"Ni(dmap)2": {"spin": "singlet", "other_spins_over_it_kJ_mol": {"triplet": {"ωB97M-V": 12.9, "PW6B95-D3(BJ)": 12.9, "PBE0-D3(BJ)": 5.3, "r²SCAN-D4": 21.1}}, "reacting_bonds": ["Ni–O 1.84 Å, order 0.71; summed over that group's 2 donor atoms, 1.19"], "charges_e": ["Ni +0.17"], "dipole_D": 0.41, "symmetry_number": 2}, "HCOOH": {"spin": "singlet", "reacting_bonds": ["H–O 0.97 Å, order 0.95"], "dipole_D": 1.52, "symmetry_number": 1}, "Ni(HCOO)(dmap)": {"spin": "triplet", "other_spins_over_it_kJ_mol": {"singlet": {"ωB97M-V": 21.0, "PW6B95-D3(BJ)": 18.0, "PBE0-D3(BJ)": 23.2, "r²SCAN-D4": 7.9}}, "reacting_bonds": ["Ni–O 2.07 Å, order 0.44; summed over that group's 2 donor atoms, 0.86"], "charges_e": ["Ni +0.39"], "dipole_D": 4.32, "symmetry_number": 1}, "Hdmap": {"spin": "singlet", "reacting_bonds": ["H–O 0.97 Å, order 0.96"], "dipole_D": 2.67, "symmetry_number": 1}}, "reaction_enthalpy_at_298_K_kJ_mol": {"ωB97M-V": 11.1, "PW6B95-D3(BJ)": 7.0, "PBE0-D3(BJ)": 2.3, "r²SCAN-D4": 25.2, "range": "22.9 kJ/mol, 201% of their mean size", "signs": "agree"}, "of_which_zero_point_kJ_mol": -4.4, "reaction_entropy_at_298_K_J_mol_K": 63.6, "ωB97M-V_reaction_free_energy_at_1_bar_kJ_mol": {"100 °C": -12.5, "200 °C": -18.7, "300 °C": -24.9, "400 °C": -31.0}, "paths": [{"whole_spin": "singlet", "tries": 88, "path": "The lowest found, which DFT didn't confirm whole, so it has no rate. A lower one may exist.", "stages": [{"no_saddle_in_DFT": "The potential has one between the reactants' complex and the products' complex. Its run crashed, or ran out of time or memory."}]}, {"whole_spin": "triplet", "tries": 80, "path": "The lowest found. A lower one may exist.", "stages": [{"no_barrier": "On the potential the free reactants can fall together into the products' complex with no barrier. ωB97X-D3(BJ) single points at 25 places on that approach, from -16 to -131 kJ/mol over those molecules in their lowest spins, show none over 4 kJ/mol, though one between two of them wouldn't show, and that functional and basis tend to bind more than ωB97M-V does."}]}], "rates": {"whole_spin": "triplet", "no_saddle": "The methods enter only by the reaction's free energy, so their agreement says nothing of the rate's error.", "°C": [100, 200, 300, 400], "log10_rate_constant_cm3_per_molecule_and_s": {"ωB97M-V": [-9.5, -9.4, -9.4, -9.3], "PW6B95-D3(BJ)": [-9.5, -9.4, -9.4, -9.3], "PBE0-D3(BJ)": [-9.5, -9.4, -9.4, -9.3], "r²SCAN-D4": [-10.0, -9.6, -9.4, -9.4], "range": [0.5, 0.2, 0.0, 0.1]}, "ωB97M-V_log10_chance_per_collision": [0.0, 0.0, 0.0, 0.0], "ωB97M-V_limited_at_300_°C_by": "the reactants' meeting, so this is only a ceiling, and the need to line up can make the real rate far lower"}, "doubts": ["Some of these results are doubtful; see the notes after them."], "notes_on_the_results": {"doubts": ["A complex mixes spins (⟨S²⟩ is 0.60 in ωB97M-V, for 0), so one determinant describes it poorly, and nothing was projected out.", "A complex mixes spins (⟨S²⟩ is 0.31 in ωB97M-V, for 0), so one determinant describes it poorly, and nothing was projected out.", "The rate is the triplet path's, which the reactants in their lowest spins can reach only by a change of spin. That crossing wasn't calculated, and can make it far slower."]}, "run_times": ["search over shapes, conformers and spins, with the learned potential OrbMol-v2 (39 atoms): 266 s on 16 vCPUs (AMD EPYC).", "ωB97X-D3(BJ) relaxations and vibrations, and single points in four functionals, in PySCF (39 atoms): 8,293 s on 32 vCPUs (AMD EPYC).", "search over shapes, conformers and spins, with the learned potential OrbMol-v2, 3 runs (5 to 24 atoms): 21 to 206 s each on 4 vCPUs (AMD EPYC).", "ωB97X-D3(BJ) relaxations and vibrations, and single points in four functionals, in PySCF (5 atoms): 63 s on 4 vCPUs (AMD EPYC).", "ωB97X-D3(BJ) relaxations and vibrations, and single points in four functionals, in PySCF (24 atoms): 9,737 s on 16 vCPUs (AMD EPYC).", "ωB97X-D3(BJ) relaxations and vibrations, and single points in four functionals, in PySCF (20 atoms): 757 s on 8 vCPUs (AMD EPYC).", "search for a reaction's path, with the learned potential OrbMol-v2, 2 runs (44 atoms): 3,255 to 4,957 s each on 16 vCPUs (AMD EPYC).", "a saddle search in PySCF, with no result as it passed its time limit: 60,004 s on 32 vCPUs (AMD EPYC).", "a saddle search in PySCF, with no result as it passed its time limit: 60,004 s on 60 vCPUs (AMD EPYC).", "ωB97X-D3(BJ) relaxation of a complex, its vibrations, and single points in four functionals, in PySCF, 2 runs (44 atoms): 28,258 to 28,686 s each on 32 vCPUs (AMD EPYC).", "ωB97X-V relaxation of a complex, its vibrations, and single points in four functionals, in PySCF, 2 runs (44 atoms): 39,484 to 43,088 s each on 32 vCPUs (AMD EPYC).", "ωB97X-D3(BJ) single points along a path, in PySCF (44 atoms): 9,831 s on 32 vCPUs (AMD EPYC)."]}